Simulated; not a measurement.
{"series": "Adsorption of the methylsilanes on β-Si₃N₄(0001) with 6.0 OH and 6.0 NH per nm²", "what_changes": "the number of methyl groups", "about": "These values are gathered from the members' own records, and the series may have further members that aren't given here. A pair of members is compared in the methods that have both. The methods disagree on it if two put it in opposite orders, each by more than any stated margin, and it's otherwise too close to tell if one is within that margin. Signs are counted likewise. A percentage is null where the mean size is within the margin. Agreement between methods doesn't show that they're right.", "quantities": [{"quantity": "adsorption energy, in eV", "methods_and_checks": ["Plane-wave PAW DFT, with one adsorbate in a periodic slab's cell. A learned potential proposed the poses, r²SCAN+rVV10 relaxed the best, and the other functionals took its lowest structure, which they relaxed again on metals and left as it was elsewhere, so another form may be lower in them. Each value is for the lowest structure found in which the adsorbate stays whole, counted from the clean slab and the free adsorbate, and is negative for binding. A member that reacted in every start, or in effect in its lowest structure, is missing. Reactions weren't searched for and no barrier was calculated, so a member with no remark on a lower product may be only metastable too. Members can also differ in their cell, as each one's coverage shows, and unlike surfaces in their slab's thickness and in how fully they're ended."], "members": [{"member": "SiH4", "note": "0.7 per nm²; no bond to the surface; counted from a metastable form of the clean slab; its class is unchecked against measurements", "r²SCAN+rVV10": -0.28, "rev-vdW-DF2": -0.23, "RPBE-D3": -0.26, "HSE06-D3": -0.33, "ωB97M-V": -0.32}, {"member": "SiHMe3", "note": "0.7 per nm²; no bond to the surface; counted from a metastable form of the clean slab; its class is unchecked against measurements", "r²SCAN+rVV10": -0.58, "rev-vdW-DF2": -0.49, "RPBE-D3": -0.56, "HSE06-D3": -0.64, "ωB97M-V": -0.64}, {"member": "SiMe4", "note": "0.7 per nm²; no bond to the surface; counted from a metastable form of the clean slab; its class is unchecked against measurements", "r²SCAN+rVV10": -0.38, "rev-vdW-DF2": -0.31, "RPBE-D3": -0.38, "HSE06-D3": -0.43, "ωB97M-V": -0.42}], "agreement": {"margin": 0.05, "all methods": {"on_each_member's_sign": {"agree": 3, "disagree": 0}, "on_each_pair's_order": {"agree": 3, "disagree": 0}}, "rev-vdW-DF2 against r²SCAN+rVV10": {"on_each_member's_sign": {"agree": 3, "disagree": 0}, "on_each_pair's_order": {"agree": 3, "disagree": 0}, "mean_difference": 0.07, "mean_absolute_difference_as_percent_of_the_mean_size": 16.9, "mean_absolute_difference_in_changes_between_members_as_percent_of_their_mean_size": 13.3}, "RPBE-D3 against r²SCAN+rVV10": {"on_each_member's_sign": {"agree": 3, "disagree": 0}, "on_each_pair's_order": {"agree": 3, "disagree": 0}, "mean_difference": 0.0133, "mean_absolute_difference_as_percent_of_the_mean_size": 3.2, "mean_absolute_difference_in_changes_between_members_as_percent_of_their_mean_size": 6.7}, "HSE06-D3 against r²SCAN+rVV10": {"on_each_member's_sign": {"agree": 3, "disagree": 0}, "on_each_pair's_order": {"agree": 3, "disagree": 0}, "mean_difference": -0.0533, "mean_absolute_difference_as_percent_of_the_mean_size": 12.9, "mean_absolute_difference_in_changes_between_members_as_percent_of_their_mean_size": 3.3}, "ωB97M-V against r²SCAN+rVV10": {"on_each_member's_sign": {"agree": 3, "disagree": 0}, "on_each_pair's_order": {"agree": 3, "disagree": 0}, "mean_difference": -0.0467, "mean_absolute_difference_as_percent_of_the_mean_size": 11.3, "mean_absolute_difference_in_changes_between_members_as_percent_of_their_mean_size": 6.7}}}]}